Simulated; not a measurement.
{"formula": "Eu(NH3)2(BH4)2", "space_group": "Pbcn", "property": "Bader charges", "method": {"name": "r²SCAN+rVV10, with Bader's analysis of the density", "program": "our DFT code", "known_error": "In our tests on over 100 crystals, our DFT code's and VASP's mean charges of an element differed by 0.01 e in the median, and by about 0.3 e at most, in perchlorates, where our DFT code's match a calculation with all the electrons."}, "notes": ["Sites are numbered by element in the order of the structure's list, and are given only where an element's atoms differ by 0.05 e or more.", "A Bader charge is not an oxidation state: in a salt it's usually smaller, and in an alloy it also counts how the atoms share the space.", "Our own script averages the atoms' charges, and gives any maximum of the density on a bond between two like atoms of a non-metal or metalloid to those atoms.", "The remaining notes are on the crystal's structure and ground state.", "r²SCAN can make the volume of a compound of divalent Eu 5% too small.", "r²SCAN puts europium's filled 4f states too high, so the real gap may be much wider than r²SCAN's.", "r²SCAN+rVV10 can choose the wrong magnetic order, or give one to a crystal that really has none."], "caution": "The crystal's structure or ground state is in some doubt; see the notes after the results.", "values": {"mean_charges_e": {"N": -1.19, "H": -0.2, "Eu": 1.6, "B": 1.77}, "charges_of_unlike_sites_e": {"H1": -0.65, "H2": -0.64, "H3": 0.41, "H4": -0.64, "H5": 0.4, "H6": 0.39, "H7": -0.65}, "mean_basin_volumes_Å3": {"N": 17.5, "H": 7.5, "Eu": 19.0, "B": 3.6}}, "structure": {"cell": {"a": 6.536, "b": 8.233, "c": 12.366}, "sites": [["N", "8d", 0.2555, 0.2432, 0.0823], ["H", "8d", 0.0941, 0.45, 0.3913], ["H", "8d", 0.1114, 0.0199, 0.394], ["H", "8d", 0.1052, 0.2955, 0.609], ["H", "8d", 0.1715, 0.3314, 0.8368], ["H", "8d", 0.2207, 0.1707, 0.0183], ["H", "8d", 0.2207, 0.1452, 0.5496], ["H", "8d", 0.2432, 0.0249, 0.7522], ["Eu", "4c", 0, 0.2409, 0.25], ["B", "8d", 0.2262, 0.4734, 0.8442]], "relaxed_in": "r²SCAN+rVV10", "starting_structure": "a guess, made by putting other elements into another crystal's structure, and relaxing or resizing it with learned potentials"}, "ground_state": {"method": "r²SCAN+rVV10", "program": "our DFT code", "energy_above_hull_meV_per_atom": 0, "magnetic_order": "ferromagnetic", "kind_of_order_is_decided_in_this_method": false}, "notes_on_the_results": {"notes": ["The remaining notes are on the crystal's structure and ground state.", "The magnetic order is undecided, since the lowest states are too close to rank with confidence."]}, "run_times": {"this_property": ["Our DFT code, r²SCAN+rVV10 single point with Bader charges (76 atoms, 72 k-points, spin-polarised): 3.1 min on 16 vCPUs (Intel Xeon)."]}}